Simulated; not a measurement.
{"material": "F-43m CdS(100) on P6₃/mmc YCuO₂(11-20)", "family": "junctions of semiconductors and insulators", "design": {"substrate": "YCuO2", "film": "CdS F-43m", "fit": 1}, "method": "One abrupt interface between two stoichiometric slabs in vacuum, at 0 K, with the film strained to the substrate. Indices are on the axes of each space group's standard setting. Each crystal was relaxed beforehand in r²SCAN+rVV10 in VASP. The learned potential PET-MAD ranked its faces and endings, and with D3 chose the arrangement, and but for magnetic metals and some other magnets set the film's thinning and inner displacements and each slab's far face, which DFT holds as they are. r²SCAN+rVV10 in our DFT code (PAW, 480 eV, dipole correction) relaxed up to 6 Å on each side of the interface, and the same atoms of each slab alone, for up to three pairs of endings. The values are those of the pair with the highest work of separation less the cost of its two cuts, which is the potential's less what the bare slabs gain in DFT. Band edges are those of the unstrained bulk crystals in HSE06, plus any spin–orbit shift from r²SCAN in VASP, lined up by the atoms' potentials in each slab's middle, and followed to the interface along any field there.", "check_against_measurements": {"summary": "The valence offsets were compared with published measurements on 103 pairs, whatever face was measured, and the conduction offsets on 40, many of them derived from measured gaps. They were 0.91 and 0.93 eV off (root mean square). Half of the valence offsets were within 0.38 eV, but 19 missed by over 1 eV, and the worst by 3.9 eV. Sorted afterwards, those with a face that is said to be made neutral by a partly filled plane, or with a warning of a field, did no better than predicting no change, and those with a gap of over 6 eV were about 1.2 eV off. The work and the dipole are unchecked. About a fifth of the library was added after this comparison: most of its magnets, ordered alloys and semimetals, every crystal of over 24 atoms, and those with Pr, Nd or a noble gas.", "properties": {"valence offset": {"bar": "missed, with a mean error in a change of 0.92 eV, against a bar of 0.35 and 1.76 for predicting no change", "least_change_taken_as_resolved": "0.95 eV"}, "conduction offset": {"bar": "missed, with a mean error in a change of 0.70 eV, against a bar of 0.35 and 1.42 for predicting no change", "least_change_taken_as_resolved": "0.95 eV"}}}, "known_limit": "Our DFT code often warns that a k-mesh, which is shifted off Γ, lacks the crystal's symmetry. For 107 bulk crystals with that warning, the HSE06 gaps were within 0.1 eV of VASP's. Its effect on the slabs is untested.", "warnings": ["Nothing tests how far the two crystals would react in time, or whether this interface could be grown. Other faces, endings or oxygen contents can give very different values."], "caution": "Some of these results are doubtful; see the notes after them.", "substrate": {"formula": "YCuO2", "space_group": "P6_3/mmc", "lattice_lengths_A": [3.519, 3.519, 11.347], "face": "(11-20)", "cells_in_the_ending": 1, "outer_planes_before_relaxing": "Y₂Cu₂O₄, Y₂Cu₂O₄ at 1.8 Å", "on_the_relaxed_bare_face": "each element's outermost atom lies at a depth of 0.0 Å for O, 0.1 Å for Y and 0.1 Å for Cu", "hse06_gap_eV": 3.93, "r2scan_rvv10_gap_without_spin_orbit_coupling_eV": 2.94, "spin_orbit_coupling_included": true, "bare_ionisation_energy_eV": 4.9, "bare_electron_affinity_eV": 0.97}, "film": {"formula": "CdS", "space_group": "F-43m", "lattice_lengths_A": [5.862, 5.862, 5.862], "face": "(100)", "cells_in_the_ending": 2, "outer_planes_before_relaxing": "Cd, S₂ at 1.5 Å, Cd₂ at 2.9 Å", "on_the_relaxed_bare_face": "each element's outermost atom lies at a depth of 0.0 Å for Cd and 0.2 Å for S", "note": "The lattice lengths are the unstrained crystal's, and the bare levels the strained film's.", "hse06_gap_eV": 2.11, "r2scan_rvv10_gap_without_spin_orbit_coupling_eV": 1.5, "spin_orbit_coupling_included": true, "bare_ionisation_energy_eV": 6.22, "bare_electron_affinity_eV": 4.11}, "fit": "4 cells of CdS(100) on 1 of YCuO₂(11-20), with [010] along [1-100], in 69.2 Å² and 152 atoms; the film is strained by +4.0% and −3.2% in the plane and −0.5% along its normal", "values": {"valence_offset_eV": 0.03, "conduction_offset_eV": -1.78, "work_of_separation_J_per_m2": 1.01, "shortest_distance_across_A": 2.25, "interface_dipole_eV": 1.35, "alignment": "between types I and II, as the two valence edges are nearly level"}, "standard_errors": {}, "definitions": {"valence_offset_eV": "The film's valence edge less the substrate's.", "conduction_offset_eV": "The film's conduction edge less the substrate's.", "work_of_separation_J_per_m2": "The energy to part the interface into two relaxed slabs, with the film still strained.", "shortest_distance_across_A": "The shortest distance between an atom of the substrate and one of the film.", "interface_dipole_eV": "How far joining raises the film's levels against the substrate's, from where a common vacuum level puts them."}, "search": ["the learned potential PET-MAD, with D3's dispersion, relaxed 32 placings of 2 pairs of endings, and has a work of separation of 1.05 J/m² for this one", "YCuO₂ ends, before relaxing and in one cell of its face, in Y₂Cu₂O₄, Y₂Cu₂O₄ at 1.8 Å", "CdS(100) is made neutral by a partly filled outer plane, and ends, before relaxing and in 2 cells of its face, in Cd, S₂ at 1.5 Å, Cd₂ at 2.9 Å"], "other_endings": ["in the same DFT with CdS ending in S, Cd₂ at 1.5 Å, S₂ at 2.9 Å, which ranks 0.24 J/m² behind: valence offset −0.86 eV, conduction offset −2.68 eV, dipole +2.08 eV and work of separation 1.07 J/m², with a bare ionisation energy of 7.85 eV for CdS and Cd–O nearest across (its joined cell's furthest atom, of Cd, moved 1.02 Å)"], "bonding": "shortest distance across 2.25 Å (Cd–O, the film's atom first); contacts within 1.17 times their covalent radii and 0.7 Å of both atoms' shortest: Cd–O 4.3 per nm² at 2.25–2.34 Å, S–Cu 1.4 per nm² at 2.69 Å, S–Y 2.9 per nm² at 2.87–2.88 Å", "structure": {"cell_A": [[6.095, 0.0, 0.0], [0.0, 11.347, 0.0], [0.0, 0.0, 53.76]], "symbols": "Y Y Cu Cu O O O O Y Y Cu Cu O O O O Y Y Cu Cu O O O O Y Y Cu Cu O O O O Y Y Cu Cu O O O O Y Y Cu Cu O O O O Y Y Cu Cu O O O O Y Y Cu Cu O O O O Y Y Cu Cu O O O O Y Y Cu Cu O O O O Y Y Cu Cu O O O O Cd S S Cd Cd S S Cd Cd S S Cd Cd S S Cd Cd S S Cd Cd S S Cd Cd S S Cd Cd S S Cd Cd S S Cd Cd S S Cd Cd S S Cd Cd S S Cd Cd S S Cd Cd S S Cd Cd S S Cd Cd S S Cd", "substrate_atoms": 88, "positions_from_the_learned_potential_A": [[6.09, 11.34, 6.65], [6.09, 5.68, 6.65], [4.25, 2.83, 6.69], [1.86, 8.5, 6.69], [4.21, 1.04, 6.59], [1.87, 10.29, 6.6], [1.88, 6.71, 6.59], [4.22, 4.62, 6.6], [3.05, 11.35, 8.15], [3.05, 5.67, 8.15], [0.94, 2.84, 8.29], [5.14, 8.51, 8.3], [0.99, 1.04, 8.25], [5.1, 10.31, 8.26], [5.1, 6.71, 8.25], [0.99, 4.64, 8.25], [6.09, 0.0, 10.05], [6.09, 5.67, 10.05], [4.07, 2.84, 9.99], [2.03, 8.51, 9.98], [4.06, 1.02, 10.0], [2.03, 10.32, 10.0], [2.03, 6.69, 10.0], [4.06, 4.65, 10.0], [3.05, 0.0, 11.76], [3.05, 5.67, 11.76], [1.02, 2.84, 11.76], [5.08, 8.51, 11.76], [1.02, 1.02, 11.76], [5.08, 10.32, 11.76], [5.08, 6.7, 11.76], [1.02, 4.65, 11.76], [6.09, 0.0, 13.52], [6.09, 5.67, 13.52], [4.06, 2.84, 13.52], [2.03, 8.51, 13.52], [4.06, 1.02, 13.52], [2.03, 10.32, 13.52], [2.03, 6.7, 13.52], [4.06, 4.65, 13.52], [3.05, 0.0, 15.28], [3.05, 5.67, 15.28], [1.02, 2.84, 15.28], [5.08, 8.51, 15.28], [1.02, 1.02, 15.28], [5.08, 10.32, 15.28], [5.08, 6.7, 15.28], [1.02, 4.65, 15.28], [6.09, 0.0, 17.04], [6.09, 5.67, 17.04], [4.06, 2.84, 17.04], [2.03, 8.51, 17.04], [4.06, 1.02, 17.04], [2.03, 10.32, 17.04], [2.03, 6.7, 17.04], [4.06, 4.65, 17.04], [3.05, 0.0, 18.8], [3.05, 5.67, 18.8], [1.02, 2.84, 18.8], [5.08, 8.51, 18.8], [1.02, 1.02, 18.8], [5.08, 10.32, 18.8], [5.08, 6.7, 18.8], [1.02, 4.65, 18.8], [0.0, 11.33, 20.55], [0.01, 5.7, 20.54], [4.1, 2.83, 20.52], [2.05, 8.51, 20.6], [4.08, 1.03, 20.54], [2.04, 10.33, 20.57], [2.04, 6.69, 20.56], [4.09, 4.63, 20.52], [3.04, 0.1, 22.34], [3.05, 5.57, 22.33], [0.87, 2.85, 22.37], [5.04, 8.54, 22.25], [0.93, 1.05, 22.39], [5.06, 10.34, 22.33], [5.05, 6.74, 22.29], [0.92, 4.65, 22.4], [6.08, 11.31, 24.06], [0.0, 5.88, 24.01], [4.2, 2.77, 24.13], [1.96, 8.48, 23.71], [4.1, 0.92, 24.14], [1.9, 10.26, 23.82], [1.98, 6.71, 23.78], [4.21, 4.64, 24.01], [5.8, 7.55, 47.17], [4.13, 0.26, 46.98], [1.38, 9.17, 46.97], [2.75, 1.87, 45.54], [5.8, 10.39, 45.44], [1.24, 0.48, 44.01], [4.27, 8.94, 44.01], [5.8, 1.87, 42.57], [2.75, 10.38, 42.57], [4.27, 0.45, 41.11], [1.23, 8.96, 41.11], [2.75, 7.54, 39.65], [5.8, 10.38, 39.65], [1.23, 0.45, 38.2], [4.27, 8.96, 38.2], [5.8, 7.54, 36.74], [2.75, 10.38, 36.74], [4.27, 0.45, 35.28], [1.23, 8.96, 35.28], [2.75, 1.87, 33.82], [5.8, 10.38, 33.82], [1.23, 0.45, 32.36], [4.27, 8.96, 32.36], [5.8, 7.54, 30.9], [2.75, 10.38, 30.9], [4.31, 0.37, 29.46], [1.28, 8.94, 29.4], [2.85, 7.74, 27.8], [5.85, 10.33, 27.95], [1.07, 0.72, 26.58], [4.52, 8.97, 26.23], [3.02, 10.85, 25.71], [5.8, 1.88, 47.17], [4.13, 5.94, 46.98], [1.38, 3.49, 46.97], [2.75, 7.55, 45.54], [5.8, 4.71, 45.44], [1.24, 6.15, 44.01], [4.27, 3.26, 44.01], [5.8, 7.54, 42.57], [2.75, 4.7, 42.57], [4.27, 6.12, 41.11], [1.23, 3.29, 41.11], [2.75, 1.87, 39.65], [5.8, 4.7, 39.65], [1.23, 6.12, 38.2], [4.27, 3.29, 38.2], [5.8, 1.87, 36.74], [2.75, 4.7, 36.74], [4.27, 6.12, 35.28], [1.23, 3.29, 35.28], [2.75, 7.54, 33.82], [5.8, 4.7, 33.82], [1.23, 6.12, 32.36], [4.27, 3.29, 32.36], [5.8, 1.87, 30.9], [2.75, 4.7, 30.9], [4.19, 6.22, 29.41], [1.24, 3.28, 29.54], [2.77, 1.89, 28.14], [5.74, 4.66, 28.17], [1.07, 6.14, 26.66], [4.44, 3.08, 26.72], [2.95, 4.83, 25.88]], "relaxed_positions_A": [[6.09, 11.34, 6.65], [6.09, 5.68, 6.65], [4.25, 2.83, 6.69], [1.86, 8.5, 6.69], [4.21, 1.04, 6.59], [1.87, 10.29, 6.6], [1.88, 6.71, 6.59], [4.22, 4.62, 6.6], [3.05, 11.35, 8.15], [3.05, 5.67, 8.15], [0.94, 2.84, 8.29], [5.14, 8.51, 8.3], [0.99, 1.04, 8.25], [5.1, 10.31, 8.26], [5.1, 6.71, 8.25], [0.99, 4.64, 8.25], [6.09, 0.0, 10.05], [6.09, 5.67, 10.05], [4.07, 2.84, 9.99], [2.03, 8.51, 9.98], [4.06, 1.02, 10.0], [2.03, 10.32, 10.0], [2.03, 6.69, 10.0], [4.06, 4.65, 10.0], [3.05, 0.0, 11.76], [3.05, 5.67, 11.76], [1.02, 2.84, 11.76], [5.08, 8.51, 11.76], [1.02, 1.02, 11.76], [5.08, 10.32, 11.76], [5.08, 6.7, 11.76], [1.02, 4.65, 11.76], [6.09, 0.0, 13.52], [6.09, 5.67, 13.52], [4.06, 2.84, 13.52], [2.03, 8.51, 13.52], [4.06, 1.02, 13.52], [2.03, 10.32, 13.52], [2.03, 6.7, 13.52], [4.06, 4.65, 13.52], [3.05, 0.0, 15.28], [3.05, 5.67, 15.28], [1.02, 2.84, 15.28], [5.08, 8.51, 15.28], [1.02, 1.02, 15.28], [5.08, 10.32, 15.28], [5.08, 6.7, 15.28], [1.02, 4.65, 15.28], [6.09, 0.0, 17.04], [6.09, 5.67, 17.04], [4.06, 2.84, 17.04], [2.03, 8.51, 17.04], [4.06, 1.02, 17.04], [2.03, 10.32, 17.04], [2.03, 6.7, 17.04], [4.06, 4.65, 17.04], [3.05, 0.0, 18.8], [3.05, 5.67, 18.8], [1.02, 2.84, 18.8], [5.08, 8.51, 18.8], [1.02, 1.02, 18.8], [5.08, 10.32, 18.8], [5.08, 6.7, 18.8], [1.02, 4.65, 18.8], [0.0, 11.32, 20.55], [0.01, 5.7, 20.54], [4.12, 2.83, 20.52], [2.05, 8.51, 20.62], [4.08, 1.03, 20.54], [2.04, 10.33, 20.58], [2.05, 6.69, 20.56], [4.1, 4.63, 20.51], [3.04, 0.1, 22.33], [3.06, 5.55, 22.32], [0.86, 2.85, 22.37], [5.04, 8.54, 22.26], [0.93, 1.05, 22.38], [5.05, 10.34, 22.33], [5.04, 6.73, 22.29], [0.92, 4.65, 22.38], [6.08, 11.3, 24.04], [0.01, 5.88, 23.99], [4.2, 2.77, 24.11], [1.96, 8.47, 23.73], [4.1, 0.92, 24.15], [1.91, 10.26, 23.83], [2.0, 6.7, 23.79], [4.22, 4.63, 24.01], [5.8, 7.56, 47.21], [4.13, 0.27, 47.01], [1.38, 9.18, 47.0], [2.75, 1.88, 45.57], [5.8, 10.39, 45.48], [1.23, 0.49, 44.05], [4.27, 8.95, 44.05], [5.8, 1.88, 42.61], [2.75, 10.39, 42.61], [4.27, 0.46, 41.15], [1.22, 8.97, 41.15], [2.75, 7.55, 39.69], [5.8, 10.39, 39.69], [1.22, 0.46, 38.23], [4.27, 8.97, 38.23], [5.8, 7.55, 36.77], [2.75, 10.39, 36.77], [4.27, 0.46, 35.31], [1.22, 8.97, 35.31], [2.75, 1.88, 33.85], [5.8, 10.39, 33.85], [1.22, 0.46, 32.4], [4.27, 8.97, 32.4], [5.8, 7.55, 30.94], [2.75, 10.39, 30.94], [4.31, 0.38, 29.5], [1.27, 8.95, 29.44], [2.83, 7.73, 27.83], [5.85, 10.35, 27.98], [1.05, 0.73, 26.59], [4.5, 8.99, 26.28], [3.02, 10.88, 25.7], [5.8, 1.89, 47.21], [4.13, 5.95, 47.01], [1.38, 3.5, 47.0], [2.75, 7.55, 45.57], [5.8, 4.72, 45.48], [1.23, 6.16, 44.05], [4.27, 3.27, 44.05], [5.8, 7.55, 42.61], [2.75, 4.71, 42.61], [4.27, 6.13, 41.15], [1.22, 3.3, 41.15], [2.75, 1.88, 39.69], [5.8, 4.71, 39.69], [1.22, 6.13, 38.23], [4.27, 3.3, 38.23], [5.8, 1.88, 36.77], [2.75, 4.71, 36.77], [4.27, 6.13, 35.31], [1.22, 3.3, 35.31], [2.75, 7.55, 33.85], [5.8, 4.71, 33.85], [1.22, 6.13, 32.4], [4.27, 3.3, 32.4], [5.8, 1.88, 30.94], [2.75, 4.71, 30.94], [4.19, 6.23, 29.45], [1.24, 3.29, 29.57], [2.76, 1.89, 28.15], [5.75, 4.68, 28.2], [1.06, 6.14, 26.66], [4.44, 3.1, 26.76], [2.95, 4.83, 25.86]], "largest_force_eV_per_A": 0.058}, "notes_on_the_results": {"warnings": ["CdS's bare levels, and so the dipole, are those of its partly filled plane, and may be far from a real surface's. So may the line-up, where the crystals hardly bond.", "Alone, the slab of CdS has rearranged, moving an atom of Cd by 1.2 Å. Its bare levels are that slab's, and the work is measured against it."]}, "run_times": ["structure search with the learned potential PET-MAD and D3 (152 atoms): 299 s on 16 vCPUs (Intel Xeon).", "r²SCAN+rVV10 potentials and edges of a bulk crystal in our DFT code, 2 runs (2 to 8 atoms): 6 to 13 s each on 16 vCPUs (AMD EPYC, Intel Xeon).", "HSE06 band edges of a bulk crystal in our DFT code, 2 runs (2 to 8 atoms): 7 to 12 s each on 16 vCPUs (AMD EPYC, Intel Xeon).", "r²SCAN+rVV10 relaxation of a slab in our DFT code, 5 runs (64 to 152 atoms): 68 to 648 s each on 16 vCPUs (AMD EPYC).", "r²SCAN+rVV10 single point of a slab in our DFT code, 5 runs (64 to 152 atoms): 49 to 231 s each on 16 vCPUs (AMD EPYC)."]}